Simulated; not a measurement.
{"formula": "Sc2SeO6", "space_group": "P321", "property": "phonon spectrum", "method": {"name": "harmonic phonons by finite displacements in r²SCAN", "program": "The DFT code for the forces and phonopy 4.13 for the interpolation, with our own scripts for the force constants and sums", "known_error": "In our tests of r²SCAN on insulators without moments, the highest optical frequency at Γ, without any longitudinal shift, was typically 1.3% from the measured one (91 crystals) and the entropy at 298 K 1.2% (62), with nine in ten within about 6 and 4%, but one soft polar mode was 30% too low."}, "notes": ["The force constants are from frozen waves at 4 distinct wavevectors, on a superlattice that is at least 9 Å across.", "The LO–TO splitting is from Born charges and ε∞ found by perturbation theory with r²SCAN.", "The optical frequencies at Γ are without the shift of the longitudinal modes.", "On a superlattice under 10 Å across the displacements may be off by 5% or more, since it has few of the long waves on which they rest.", "The sums over the modes are given whether or not the crystal survives to each temperature, and leave out anharmonicity and thermal expansion.", "An instability between the calculated wavevectors could be missed, as could a weak one to a uniform strain.", "The Debye temperature is that of a Debye spectrum with the same mean frequency, and can lie far from the usual one, which rests on the sound waves.", "The dispersion's lines are in the reciprocal axes of the conventional cell, and run from Γ up to the wave that doubles the primitive cell. A point with * is interpolated, which is least sure for the lowest branches, and can make a real mode imaginary. At ζ = 0 the longitudinal modes have their shift for that direction. On a superlattice under 10 Å across, a low mode with * can be off by half or more, as one was in our test of HfVGe.", "The remaining notes are on the crystal's structure and ground state.", "The gap in r²SCAN is typically 20 to 30% too narrow, by our tests."], "structure": {"cell": {"a": 8.476, "c": 4.795}, "sites": [["Sc", "3e", 0.3742, 0, 0], ["Sc", "3f", 0.7096, 0, 0.5], ["Se", "1a", 0, 0, 0], ["Se", "2d", "1/3", "2/3", 0.4982], ["O", "6g", 0.0861, 0.201, 0.2087], ["O", "6g", 0.1336, 0.5844, 0.2846], ["O", "6g", 0.2268, 0.4654, 0.7129]], "relaxed_in": "r²SCAN", "starting_structure": "a guess, made by putting other elements into another crystal's structure, and relaxing or resizing it with learned potentials"}, "values": {"has_imaginary_modes": false, "highest_frequency_cm-1": 805, "optical_frequencies_at_gamma_cm-1": [116, 124, 124, 135, 145, 145, 163, 175, 179, 179, 188, 212, 212, 229, 231, 231, 247, 247, 265, 265, 270, 270, 299, 301, 301, 307, 329, 333, 333, 337, 337, 349, 370, 379, 379, 379, 388, 388, 403, 410, 413, 413, 464, 464, 469, 476, 484, 484, 494, 494, 504, 515, 515, 529, 529, 551, 551, 564, 570, 570, 570, 593, 597, 617, 617, 617, 634, 646, 646, 679, 679, 710, 710, 725, 737, 749, 749, 792], "highest_longitudinal_frequency_at_gamma_cm-1": 794, "frequencies_at_zone_boundary_cm-1": {"M": [71, 92, 93, 95, 99, 120, 138, 152, 160, 167, 178, 182, 186, 206, 208, 216, 217, 231, 231, 246, 250, 252, 257, 258, 273, 274, 287, 303, 316, 327, 334, 335, 335, 350, 352, 373, 374, 387, 388, 391, 395, 400, 408, 413, 424, 468, 473, 477, 486, 487, 492, 502, 507, 509, 519, 526, 536, 544, 549, 558, 559, 565, 567, 596, 600, 606, 617, 618, 628, 647, 657, 661, 671, 715, 723, 726, 726, 733, 757, 767, 794], "L": [103, 103, 120, 123, 143, 149, 151, 160, 167, 172, 176, 185, 188, 196, 201, 209, 218, 222, 228, 239, 246, 251, 257, 266, 280, 294, 299, 300, 316, 318, 326, 330, 336, 342, 351, 353, 361, 366, 384, 392, 398, 399, 405, 419, 424, 466, 466, 472, 479, 492, 497, 511, 514, 519, 520, 527, 534, 546, 552, 557, 557, 560, 566, 581, 595, 596, 604, 615, 618, 630, 631, 642, 702, 704, 708, 716, 726, 736, 762, 769, 796], "A": [114, 114, 129, 136, 136, 146, 146, 157, 176, 177, 177, 185, 190, 190, 198, 211, 222, 222, 228, 228, 245, 245, 251, 251, 264, 303, 305, 306, 306, 319, 319, 326, 346, 346, 346, 347, 367, 379, 388, 388, 402, 402, 403, 424, 424, 450, 450, 482, 482, 512, 512, 517, 518, 518, 519, 523, 523, 540, 541, 561, 561, 572, 577, 577, 589, 590, 590, 604, 627, 627, 649, 649, 687, 696, 706, 706, 736, 758, 758, 760, 805]}, "dispersion_cm-1": {"(ζ, 0, 0)": {"ζ = 0": [0, 0, 0, 116, 124, 124, 135, 145, 149, 163, 175, 179, 180, 188, 212, 215, 229, 231, 235, 247, 249, 265, 265, 270, 272, 299, 301, 307, 315, 329, 333, 334, 337, 349, 367, 370, 379, 379, 381, 388, 389, 403, 410, 413, 418, 464, 469, 476, 483, 484, 491, 494, 504, 509, 515, 528, 529, 543, 551, 562, 564, 570, 570, 593, 597, 615, 617, 617, 634, 642, 646, 677, 679, 710, 710, 725, 731, 737, 749, 774, 792], "ζ = 1/4*": [43, 49, 84, 107, 113, 120, 131, 150, 152, 165, 175, 178, 181, 196, 214, 219, 225, 226, 238, 247, 250, 255, 258, 265, 271, 290, 298, 307, 316, 326, 330, 334, 337, 348, 357, 371, 375, 382, 385, 390, 397, 404, 405, 414, 421, 465, 473, 476, 481, 489, 494, 497, 502, 509, 517, 528, 531, 543, 550, 560, 564, 565, 569, 594, 598, 612, 616, 619, 629, 646, 649, 671, 674, 714, 716, 725, 730, 735, 753, 771, 793], "ζ = 1/2": [71, 92, 93, 95, 99, 120, 138, 152, 160, 167, 178, 182, 186, 206, 208, 216, 217, 231, 231, 246, 250, 252, 257, 258, 273, 274, 287, 303, 316, 327, 334, 335, 335, 350, 352, 373, 374, 387, 388, 391, 395, 400, 408, 413, 424, 468, 473, 477, 486, 487, 492, 502, 507, 509, 519, 526, 536, 544, 549, 558, 559, 565, 567, 596, 600, 606, 617, 618, 628, 647, 657, 661, 671, 715, 723, 726, 726, 733, 757, 767, 794]}, "(ζ, ζ, 0)": {"ζ = 0": [0, 0, 0, 116, 124, 124, 135, 145, 149, 163, 175, 179, 180, 188, 212, 215, 229, 231, 235, 247, 249, 265, 265, 270, 272, 299, 301, 307, 315, 329, 333, 334, 337, 349, 367, 370, 379, 379, 381, 388, 389, 403, 410, 413, 418, 464, 469, 476, 483, 484, 491, 494, 504, 509, 515, 528, 529, 543, 551, 562, 564, 570, 570, 593, 597, 615, 617, 617, 634, 642, 646, 677, 679, 710, 710, 725, 731, 737, 749, 774, 792], "ζ = 1/3*": [62, 93, 93, 100, 109, 109, 147, 147, 163, 175, 176, 176, 196, 204, 204, 224, 224, 226, 236, 242, 242, 251, 251, 261, 270, 270, 275, 313, 313, 329, 330, 334, 334, 360, 360, 374, 374, 377, 388, 390, 390, 406, 409, 409, 424, 469, 469, 477, 491, 491, 498, 503, 503, 505, 517, 532, 532, 552, 552, 552, 559, 563, 563, 599, 599, 603, 617, 622, 622, 648, 662, 662, 666, 719, 719, 724, 731, 731, 762, 762, 794], "ζ = 1/2": [71, 92, 93, 95, 99, 120, 138, 152, 160, 167, 178, 182, 186, 206, 208, 216, 217, 231, 231, 246, 250, 252, 257, 258, 273, 274, 287, 303, 316, 327, 334, 335, 335, 350, 352, 373, 374, 387, 388, 391, 395, 400, 408, 413, 424, 468, 473, 477, 486, 487, 492, 502, 507, 509, 519, 526, 536, 544, 549, 558, 559, 565, 567, 596, 600, 606, 617, 618, 628, 647, 657, 661, 671, 715, 723, 726, 726, 733, 757, 767, 794]}, "(0, 0, ζ)": {"ζ = 0": [0, 0, 0, 117, 124, 124, 135, 145, 145, 164, 179, 179, 187, 188, 212, 212, 231, 231, 243, 247, 247, 265, 265, 270, 270, 299, 301, 301, 328, 329, 333, 333, 337, 337, 362, 370, 379, 379, 379, 388, 388, 405, 410, 413, 413, 464, 464, 476, 484, 484, 494, 494, 501, 515, 515, 529, 529, 542, 551, 551, 564, 570, 570, 588, 597, 600, 617, 617, 634, 646, 646, 679, 679, 710, 710, 725, 725, 749, 749, 792, 794], "ζ = 1/4*": [72, 73, 121, 125, 128, 134, 136, 145, 171, 172, 181, 182, 184, 186, 198, 213, 217, 236, 237, 240, 246, 247, 255, 263, 267, 293, 295, 305, 315, 325, 335, 337, 340, 346, 354, 355, 373, 383, 391, 391, 394, 397, 408, 408, 433, 452, 462, 469, 492, 497, 497, 502, 508, 516, 516, 525, 541, 546, 548, 555, 557, 569, 574, 578, 591, 595, 603, 612, 631, 644, 645, 658, 684, 691, 713, 723, 730, 740, 767, 775, 803], "ζ = 1/2": [114, 114, 129, 136, 136, 146, 146, 157, 176, 177, 177, 185, 190, 190, 198, 211, 222, 222, 228, 228, 245, 245, 251, 251, 264, 303, 305, 306, 306, 319, 319, 326, 346, 346, 346, 347, 367, 379, 388, 388, 402, 402, 403, 424, 424, 450, 450, 482, 482, 512, 512, 517, 518, 518, 519, 523, 523, 540, 541, 561, 561, 572, 577, 577, 589, 590, 590, 604, 627, 627, 649, 649, 687, 696, 706, 706, 736, 758, 758, 760, 805]}}, "density_of_states": {"bin_width_cm-1": 50, "percent_of_modes": [0, 2, 7, 8, 9, 7, 9, 9, 5, 7, 9, 9, 7, 3, 6, 4, 0]}, "mean_frequency_cm-1": 411, "mean_frequency_by_element_cm-1": {"Sc": 277, "Se": 328, "O": 470}, "debye_temperature_of_the_mean_frequency_K": 789, "widest_gap_cm-1": 15, "branch_groups": [{"branches": 45, "range_cm-1": [0, 433], "kinetic_energy_percent": {"O": 50, "Sc": 37, "Se": 13}}, {"branches": 36, "range_cm-1": [448, 805], "kinetic_energy_percent": {"O": 88}}], "zero_point_energy_meV_per_atom": 76.5, "vibrational_free_energy_meV_per_atom": {"50 K": 76, "100 K": 76, "200 K": 69, "298 K": 57, "600 K": -16, "1000 K": -167}, "vibrational_entropy_J_per_K_mol_atoms": {"50 K": 0.6, "100 K": 2.9, "200 K": 9.3, "298 K": 15.5, "600 K": 29.9, "1000 K": 41.9}, "isochoric_heat_capacity_J_per_K_mol_atoms": {"50 K": 1.5, "100 K": 5.6, "200 K": 13.2, "298 K": 17.8, "600 K": 22.7, "1000 K": 24.1}, "isochoric_specific_heat_at_298_K_J_per_g_K": 0.605, "mean_on_site_force_constant_N_per_m": {"Sc": 244, "Se": 664, "O": 240}, "rms_displacement_along_one_axis_at_298_K_Å": {"Sc": 0.067, "Se": 0.057, "O": 0.078}, "rms_displacement_along_one_axis_at_0_K_Å": {"Sc": 0.041, "Se": 0.032, "O": 0.054}, "rms_displacement_by_axis_at_298_K_Å": {"Sc": {"c": 0.067, "perpendicular to c": 0.068}, "Se": {"c": 0.059, "perpendicular to c": 0.056}, "O": {"c": 0.08, "perpendicular to c": 0.078}}}, "ground_state": {"method": "r²SCAN", "program": "dft", "energy_above_hull_meV_per_atom": 31, "magnetic_order": "none"}, "notes_on_the_results": {"notes": ["The zone's boundary is listed only where a wave doubles the cell. The softest mode there has 40% of its kinetic energy on O, 31% on Sc and 29% on Se. O moves furthest."]}, "run_times": {"this_property": ["r²SCAN single point (27 atoms, 72 k-points): 26 s on 4 vCPUs (AMD EPYC).", "r²SCAN single point, 127 runs: from 13 s (27 atoms, 72 k-points) to 41 s (54 atoms, 36 k-points) on 16 vCPUs (AMD EPYC), summing to 56 min.", "r²SCAN DFPT permittivity and Born charges with their ground state (27 atoms, 36 k-points, further k-points of its own for the field's response): 24 s on 16 vCPUs (AMD EPYC).", "phonopy, phonon spectrum and thermal properties from given force constants (27 atoms): 9 s on 4 vCPUs (AMD EPYC).", "phonopy, phonon density of states from given force constants (27 atoms): 4 s on 4 vCPUs (AMD EPYC).", "phonopy, phonon dispersion from given force constants (27 atoms): 2 s on 4 vCPUs (AMD EPYC).", "Together these used 15 vCPU-hours."]}}